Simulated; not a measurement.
{"series": "Diffusion of C along the Σ7 (21-30)[0001] symmetric tilt boundary of metals", "what_changes": "the host", "about": "These values are gathered from the members' own records, and the series may have further members that aren't given here. A pair of members is compared in the methods that have both. The methods disagree on it if two put it in opposite orders, each by more than any stated margin, and it's otherwise too close to tell if one is within that margin. Signs are counted likewise. A percentage is null where the mean size is within the margin. Agreement between methods doesn't show that they're right.", "quantities": [{"quantity": "activation energy in the easiest direction, in eV", "methods_and_checks": [{"for": ["Co (hcp)"], "about": "Each activation energy counts from the lowest state in its own cell, so a boundary that binds the mover can have a higher one than the crystal and still carry more. H, B, C, N and O were made to travel only as interstitials. This sort missed its lab check, of activation energies in metals. Differences between guests in one metal were off by 0.41 eV, or 148% of their measured size. Differences between metals' self-diffusion were off by 0.50 eV, or 54% of their measured size. Most guests' measurements are of the triple product, which includes segregation, and were compared with the route's top over the guest in the perfect crystal. The median of three of our higher-energy boundaries stood for a polycrystal. Each was taken in its easiest direction, though a real polycrystal needs the harder ones too."}, {"for": ["Ru (hcp)"], "about": "r²SCAN forms and saddles in the DFT code, from a learned potential's search, with the other methods as single points on those structures, scaled to their own lattices. They're at 0 K, with one defect in a small periodic cell. Each activation energy counts from the lowest state in its own cell, so a boundary that binds the mover can have a higher one than the crystal and still carry more. H, B, C, N and O were made to travel only as interstitials. This sort missed its lab check, of activation energies in metals. Differences between guests in one metal were off by 0.41 eV, or 148% of their measured size. Differences between metals' self-diffusion were off by 0.50 eV, or 54% of their measured size. Most guests' measurements are of the triple product, which includes segregation, and were compared with the route's top over the guest in the perfect crystal. The median of three of our higher-energy boundaries stood for a polycrystal. Each was taken in its easiest direction, though a real polycrystal needs the harder ones too."}], "members": [{"member": "Co (hcp)"}, {"member": "Ru (hcp)", "r²SCAN": 0.72, "PBEsol": 0.79, "RPBE": 0.68}]}, {"quantity": "segregation energy of the lowest state, in eV (negative where it's bound)", "methods_and_checks": [{"for": ["Co (hcp)"], "about": "Each activation energy counts from the lowest state in its own cell, so a boundary that binds the mover can have a higher one than the crystal and still carry more. H, B, C, N and O were made to travel only as interstitials. This sort missed its lab check, of activation energies in metals. Differences between guests in one metal were off by 0.41 eV, or 148% of their measured size. Differences between metals' self-diffusion were off by 0.50 eV, or 54% of their measured size. Most guests' measurements are of the triple product, which includes segregation, and were compared with the route's top over the guest in the perfect crystal. The median of three of our higher-energy boundaries stood for a polycrystal. Each was taken in its easiest direction, though a real polycrystal needs the harder ones too."}, {"for": ["Ru (hcp)"], "about": "r²SCAN forms and saddles in the DFT code, from a learned potential's search, with the other methods as single points on those structures, scaled to their own lattices. They're at 0 K, with one defect in a small periodic cell. Each activation energy counts from the lowest state in its own cell, so a boundary that binds the mover can have a higher one than the crystal and still carry more. H, B, C, N and O were made to travel only as interstitials. This sort missed its lab check, of activation energies in metals. Differences between guests in one metal were off by 0.41 eV, or 148% of their measured size. Differences between metals' self-diffusion were off by 0.50 eV, or 54% of their measured size. Most guests' measurements are of the triple product, which includes segregation, and were compared with the route's top over the guest in the perfect crystal. The median of three of our higher-energy boundaries stood for a polycrystal. Each was taken in its easiest direction, though a real polycrystal needs the harder ones too."}], "members": [{"member": "Co (hcp)"}, {"member": "Ru (hcp)", "r²SCAN": -1.29, "PBEsol": -1.3, "RPBE": -1.13}]}, {"quantity": "activation energy in the easiest direction less the perfect crystal's, in eV", "methods_and_checks": [{"for": ["Co (hcp)"], "about": "Each activation energy counts from the lowest state in its own cell, so a boundary that binds the mover can have a higher one than the crystal and still carry more. H, B, C, N and O were made to travel only as interstitials. This sort missed its lab check, of activation energies in metals. Differences between guests in one metal were off by 0.41 eV, or 148% of their measured size. Differences between metals' self-diffusion were off by 0.50 eV, or 54% of their measured size. Most guests' measurements are of the triple product, which includes segregation, and were compared with the route's top over the guest in the perfect crystal. The median of three of our higher-energy boundaries stood for a polycrystal. Each was taken in its easiest direction, though a real polycrystal needs the harder ones too."}, {"for": ["Ru (hcp)"], "about": "r²SCAN forms and saddles in the DFT code, from a learned potential's search, with the other methods as single points on those structures, scaled to their own lattices. They're at 0 K, with one defect in a small periodic cell. Each activation energy counts from the lowest state in its own cell, so a boundary that binds the mover can have a higher one than the crystal and still carry more. H, B, C, N and O were made to travel only as interstitials. This sort missed its lab check, of activation energies in metals. Differences between guests in one metal were off by 0.41 eV, or 148% of their measured size. Differences between metals' self-diffusion were off by 0.50 eV, or 54% of their measured size. Most guests' measurements are of the triple product, which includes segregation, and were compared with the route's top over the guest in the perfect crystal. The median of three of our higher-energy boundaries stood for a polycrystal. Each was taken in its easiest direction, though a real polycrystal needs the harder ones too."}], "members": [{"member": "Co (hcp)"}, {"member": "Ru (hcp)", "r²SCAN": -0.74, "PBEsol": -0.79, "RPBE": -0.72}]}, {"quantity": "activation energy of that mover's dilute flux in the easiest direction less the perfect crystal's, in eV (with the segregation energy counted)", "methods_and_checks": [{"for": ["Co (hcp)"], "about": "Each activation energy counts from the lowest state in its own cell, so a boundary that binds the mover can have a higher one than the crystal and still carry more. H, B, C, N and O were made to travel only as interstitials. This sort missed its lab check, of activation energies in metals. Differences between guests in one metal were off by 0.41 eV, or 148% of their measured size. Differences between metals' self-diffusion were off by 0.50 eV, or 54% of their measured size. Most guests' measurements are of the triple product, which includes segregation, and were compared with the route's top over the guest in the perfect crystal. The median of three of our higher-energy boundaries stood for a polycrystal. Each was taken in its easiest direction, though a real polycrystal needs the harder ones too."}, {"for": ["Ru (hcp)"], "about": "r²SCAN forms and saddles in the DFT code, from a learned potential's search, with the other methods as single points on those structures, scaled to their own lattices. They're at 0 K, with one defect in a small periodic cell. Each activation energy counts from the lowest state in its own cell, so a boundary that binds the mover can have a higher one than the crystal and still carry more. H, B, C, N and O were made to travel only as interstitials. This sort missed its lab check, of activation energies in metals. Differences between guests in one metal were off by 0.41 eV, or 148% of their measured size. Differences between metals' self-diffusion were off by 0.50 eV, or 54% of their measured size. Most guests' measurements are of the triple product, which includes segregation, and were compared with the route's top over the guest in the perfect crystal. The median of three of our higher-energy boundaries stood for a polycrystal. Each was taken in its easiest direction, though a real polycrystal needs the harder ones too."}], "members": [{"member": "Co (hcp)"}, {"member": "Ru (hcp)", "r²SCAN": -2.03, "PBEsol": -2.1, "RPBE": -1.85}]}]}